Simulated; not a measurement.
{"material": "Pnnm RuSb₂(010) on Pnma Ca₃AsN(110)", "family": "junctions of semiconductors and insulators", "design": {"substrate": "Ca3AsN", "film": "RuSb2", "fit": 1}, "method": "One abrupt interface between two stoichiometric slabs in vacuum, at 0 K, with the film strained to the substrate. Indices are on the axes of each space group's standard setting. Each crystal was relaxed beforehand in r²SCAN+rVV10 in VASP. The learned potential PET-MAD ranked its faces and endings, and with D3 chose the arrangement, and but for magnetic metals and some other magnets set the film's thinning and inner displacements and each slab's far face, which DFT holds as they are. r²SCAN+rVV10 in our DFT code (PAW, 480 eV, dipole correction) relaxed up to 6 Å on each side of the interface, and the same atoms of each slab alone, for up to three pairs of endings. The values are those of the pair with the highest work of separation less the cost of its two cuts, which is the potential's less what the bare slabs gain in DFT. Band edges are those of the unstrained bulk crystals in HSE06, plus any spin–orbit shift from r²SCAN in VASP, lined up by the atoms' potentials in each slab's middle, and followed to the interface along any field there.", "check_against_measurements": {"summary": "The valence offsets were compared with published measurements on 103 pairs, whatever face was measured, and the conduction offsets on 40, many of them derived from measured gaps. They were 0.91 and 0.93 eV off (root mean square). Half of the valence offsets were within 0.38 eV, but 19 missed by over 1 eV, and the worst by 3.9 eV. Sorted afterwards, those with a face that is said to be made neutral by a partly filled plane, or with a warning of a field, did no better than predicting no change, and those with a gap of over 6 eV were about 1.2 eV off. The work and the dipole are unchecked. About a fifth of the library was added after this comparison: most of its magnets, ordered alloys and semimetals, every crystal of over 24 atoms, and those with Pr, Nd or a noble gas.", "properties": {"valence offset": {"bar": "missed, with a mean error in a change of 0.92 eV, against a bar of 0.35 and 1.76 for predicting no change", "least_change_taken_as_resolved": "0.95 eV"}, "conduction offset": {"bar": "missed, with a mean error in a change of 0.70 eV, against a bar of 0.35 and 1.42 for predicting no change", "least_change_taken_as_resolved": "0.95 eV"}}}, "warnings": ["Nothing tests how far the two crystals would react in time, or whether this interface could be grown. Other faces, endings or oxygen contents can give very different values."], "caution": "Some of these results are doubtful; see the notes after them.", "substrate": {"formula": "Ca3AsN", "space_group": "Pnma", "lattice_lengths_A": [6.69, 9.496, 6.699], "face": "(110)", "cells_in_the_ending": 1, "outer_planes_before_relaxing": "Ca₃As, N₂ at 1.4 Å, Ca₄As at 2.7 Å, Ca₂As at 2.9 Å (the cut goes through a plane of Ca₆As₂, and leaves it partly filled, with Ca₃As)", "on_the_relaxed_bare_face": "each element's outermost atom lies at a depth of 0.0 Å for Ca, 0.0 Å for As and 1.2 Å for N", "hse06_gap_eV": 1.63, "r2scan_rvv10_gap_without_spin_orbit_coupling_eV": 1.2, "spin_orbit_coupling_included": true, "bare_ionisation_energy_eV": 2.6, "bare_electron_affinity_eV": 0.97}, "film": {"formula": "RuSb2", "space_group": "Pnnm", "lattice_lengths_A": [5.96, 6.696, 3.201], "face": "(010)", "cells_in_the_ending": 1, "outer_planes_before_relaxing": "Sb, Ru at 0.9 Å, Sb at 1.9 Å", "on_the_relaxed_bare_face": "each element's outermost atom lies at a depth of 0.0 Å for Sb and 1.1 Å for Ru", "note": "The lattice lengths are the unstrained crystal's, and the bare levels the strained film's.", "hse06_gap_eV": 0.52, "r2scan_rvv10_gap_without_spin_orbit_coupling_eV": 0.17, "spin_orbit_coupling_included": true, "bare_ionisation_energy_eV": 5.36, "bare_electron_affinity_eV": 4.84}, "fit": "4 cells of RuSb₂(010) on 1 of Ca₃AsN(110), with [001] along [001], in 77.8 Å² and 174 atoms; the film is strained by +4.6% and −2.5% in the plane and +0.4% along its normal", "values": {"valence_offset_eV": -0.29, "conduction_offset_eV": -1.4, "work_of_separation_J_per_m2": 0.97, "shortest_distance_across_A": 2.57, "interface_dipole_eV": 2.47, "alignment": "staggered (type II), with the lower conduction edge in RuSb₂ and the higher valence edge in Ca₃AsN"}, "standard_errors": {"valence_offset_eV": 0.2, "conduction_offset_eV": 0.2, "interface_dipole_eV": 0.2}, "definitions": {"valence_offset_eV": "The film's valence edge less the substrate's.", "conduction_offset_eV": "The film's conduction edge less the substrate's.", "work_of_separation_J_per_m2": "The energy to part the interface into two relaxed slabs, with the film still strained.", "shortest_distance_across_A": "The shortest distance between an atom of the substrate and one of the film.", "interface_dipole_eV": "How far joining raises the film's levels against the substrate's, from where a common vacuum level puts them.", "standard_errors": "Rough allowances for tied endings, a field in a slab, charge in r²SCAN's bands or a semimetal's gap on the k-mesh. They aren't statistical, and leave out the method's own error."}, "search": ["the learned potential PET-MAD, with D3's dispersion, relaxed 32 placings of 2 pairs of endings, and has a work of separation of 1.13 J/m² for this one", "Ca₃AsN ends, before relaxing and in one cell of its face, in Ca₃As, N₂ at 1.4 Å, Ca₄As at 2.7 Å, Ca₂As at 2.9 Å (the cut goes through a plane of Ca₆As₂, and leaves it partly filled, with Ca₃As)", "RuSb₂ ends, before relaxing and in one cell of its face, in Sb, Ru at 0.9 Å, Sb at 1.9 Å"], "other_endings": ["in the same DFT with Ca₃AsN ending in Ca₂As, Ca at 0.3 Å, N₂ at 1.4 Å, Ca₄As at 2.7 Å (the cut goes through a plane of Ca₅As₂, and leaves it partly filled, with Ca₂As), which ranks 0.06 J/m² behind: valence offset −0.24 eV, conduction offset −1.35 eV, dipole +2.33 eV and work of separation 0.99 J/m², with a bare ionisation energy of 2.78 eV for Ca₃AsN and Sb–As nearest across (its joined cell's furthest atom, of Ca, moved 2.71 Å; less sure, for charge in r²SCAN's own bands, states deep in a bare slab's gap and a rearranged joined cell)"], "bonding": "shortest distance across 2.57 Å (Sb–As, the film's atom first); contacts within 1.17 times their covalent radii and 0.7 Å of both atoms' shortest: Sb–As 1.3 per nm² at 2.57 Å, Ru–Ca 3.9 per nm² at 2.98–3.33 Å, Sb–Ca 10.3 per nm² at 3.14–3.63 Å", "structure": {"cell_A": [[6.699, 0.0, 0.0], [0.0, 11.616, 0.0], [0.0, 0.0, 61.44]], "symbols": "Ca Ca As Ca N N Ca As Ca Ca Ca Ca As Ca N N Ca As Ca Ca Ca Ca As Ca N N Ca As Ca Ca Ca Ca As Ca N N Ca As Ca Ca Ca Ca As Ca N N Ca As Ca Ca Ca Ca As Ca N N Ca As Ca Ca Ca Ca As Ca N N Ca As Ca Ca Ca Ca As Ca N N Ca As Ca Ca Ca Ca As Ca N N Ca As Ca Ca Sb Ru Sb Sb Ru Sb Sb Ru Sb Sb Ru Sb Sb Ru Sb Sb Ru Sb Sb Ru Sb Sb Ru Sb Sb Ru Sb Sb Ru Sb Sb Ru Sb Sb Ru Sb Sb Ru Sb Sb Ru Sb Sb Ru Sb Sb Ru Sb Sb Ru Sb Sb Ru Sb Sb Ru Sb Sb Ru Sb Sb Ru Sb Sb Ru Sb Sb Ru Sb Sb Ru Sb Sb Ru Sb Sb Ru Sb Sb Ru Sb Sb Ru Sb", "substrate_atoms": 90, "positions_from_the_learned_potential_A": [[6.29, 2.01, 6.63], [1.98, 11.05, 6.8], [3.22, 2.03, 6.67], [2.18, 4.77, 6.59], [0.11, 0.19, 7.81], [3.35, 5.87, 7.94], [5.16, 6.95, 8.56], [3.2, 9.72, 9.25], [4.7, 0.66, 8.99], [3.8, 3.95, 9.14], [0.17, 9.96, 9.33], [1.47, 1.48, 9.25], [0.13, 4.13, 9.08], [1.93, 6.86, 9.37], [3.4, 2.0, 10.53], [6.63, 7.85, 10.37], [4.77, 8.71, 11.57], [0.01, 0.04, 11.85], [5.23, 2.65, 11.82], [6.44, 5.83, 11.69], [3.11, 0.06, 11.85], [1.87, 3.23, 11.9], [3.34, 5.93, 11.9], [1.48, 8.76, 12.09], [0.0, 3.94, 13.2], [3.35, 9.75, 13.2], [5.22, 10.73, 14.3], [3.36, 1.95, 14.5], [4.82, 4.65, 14.5], [3.58, 7.79, 14.54], [0.23, 2.01, 14.59], [1.48, 5.15, 14.63], [0.01, 7.85, 14.64], [1.87, 10.68, 14.83], [3.35, 5.86, 15.93], [0.0, 0.06, 15.93], [4.82, 1.04, 17.04], [6.69, 3.87, 17.23], [5.22, 6.57, 17.24], [6.47, 9.71, 17.28], [3.12, 3.94, 17.32], [1.87, 7.08, 17.37], [3.34, 9.78, 17.37], [1.48, 1.0, 17.56], [0.0, 7.79, 18.67], [3.35, 1.98, 18.67], [5.22, 2.97, 19.77], [3.36, 5.8, 19.96], [4.82, 8.5, 19.97], [3.58, 0.03, 20.01], [0.23, 5.87, 20.06], [1.48, 9.01, 20.1], [0.01, 0.09, 20.11], [1.87, 2.92, 20.3], [3.35, 9.72, 21.4], [0.0, 3.91, 21.4], [4.82, 4.9, 22.51], [6.69, 7.73, 22.7], [5.22, 10.43, 22.7], [6.47, 1.95, 22.75], [3.12, 7.79, 22.79], [1.87, 10.93, 22.83], [3.34, 2.02, 22.84], [1.48, 4.85, 23.03], [0.0, 0.03, 24.14], [3.35, 5.84, 24.14], [5.22, 6.82, 25.24], [3.4, 9.66, 25.24], [4.8, 0.7, 25.5], [3.57, 3.92, 25.54], [0.36, 9.75, 25.62], [1.43, 1.29, 25.54], [6.68, 3.95, 25.49], [1.94, 6.93, 25.84], [3.26, 1.95, 26.88], [6.67, 7.73, 26.77], [4.89, 8.89, 27.82], [6.53, 0.0, 27.91], [5.19, 2.59, 28.22], [6.55, 5.84, 28.11], [2.73, 11.49, 28.29], [1.73, 3.18, 28.23], [3.43, 5.83, 28.14], [2.38, 8.12, 29.97], [6.55, 4.03, 29.54], [3.64, 9.77, 29.48], [5.1, 11.02, 30.51], [3.35, 2.03, 30.45], [4.66, 4.72, 30.65], [0.96, 3.55, 31.39], [0.06, 3.24, 54.85], [5.08, 10.78, 53.72], [0.06, 1.07, 52.92], [5.08, 3.97, 51.41], [0.05, 2.14, 50.49], [5.08, 0.32, 49.52], [0.05, 3.21, 48.07], [5.08, 10.86, 47.12], [0.05, 1.08, 46.16], [5.08, 3.99, 44.71], [0.05, 2.15, 43.76], [5.08, 0.32, 42.8], [0.05, 3.21, 41.35], [5.08, 10.86, 40.39], [0.05, 1.08, 39.44], [5.08, 3.99, 37.99], [0.05, 2.14, 37.03], [5.06, 0.34, 36.11], [0.05, 3.2, 34.65], [4.92, 10.93, 33.78], [0.08, 0.89, 32.83], [0.06, 9.04, 54.85], [5.08, 4.97, 53.72], [0.06, 6.87, 52.92], [5.08, 9.78, 51.41], [0.05, 7.95, 50.49], [5.08, 6.13, 49.52], [0.05, 9.02, 48.07], [5.08, 5.05, 47.12], [0.05, 6.89, 46.16], [5.08, 9.8, 44.71], [0.05, 7.96, 43.76], [5.08, 6.13, 42.8], [0.05, 9.02, 41.35], [5.08, 5.05, 40.39], [0.05, 6.89, 39.44], [5.08, 9.8, 37.99], [0.04, 8.0, 37.01], [5.11, 6.14, 36.1], [0.06, 9.14, 34.56], [5.34, 5.17, 33.74], [0.08, 7.02, 32.5], [3.41, 3.24, 54.85], [1.73, 10.78, 53.72], [3.41, 1.07, 52.92], [1.73, 3.97, 51.41], [3.4, 2.14, 50.49], [1.73, 0.32, 49.52], [3.4, 3.21, 48.07], [1.73, 10.86, 47.12], [3.4, 1.08, 46.16], [1.73, 3.99, 44.71], [3.4, 2.15, 43.76], [1.73, 0.32, 42.8], [3.4, 3.21, 41.35], [1.73, 10.86, 40.39], [3.4, 1.08, 39.44], [1.73, 3.99, 37.99], [3.4, 2.2, 37.01], [1.76, 0.32, 36.11], [3.41, 3.53, 34.61], [1.9, 10.91, 33.8], [3.39, 1.23, 32.89], [3.41, 9.04, 54.85], [1.73, 4.97, 53.72], [3.41, 6.87, 52.92], [1.73, 9.78, 51.41], [3.4, 7.95, 50.49], [1.73, 6.13, 49.52], [3.4, 9.02, 48.07], [1.73, 5.05, 47.12], [3.4, 6.89, 46.16], [1.73, 9.8, 44.71], [3.4, 7.96, 43.76], [1.73, 6.13, 42.8], [3.4, 9.02, 41.35], [1.73, 5.05, 40.39], [3.4, 6.89, 39.44], [1.73, 9.8, 37.99], [3.42, 7.95, 37.04], [1.71, 6.15, 36.14], [3.43, 8.98, 34.63], [1.48, 5.18, 33.81], [3.38, 6.74, 32.83]], "relaxed_positions_A": [[6.29, 2.01, 6.63], [1.98, 11.05, 6.8], [3.22, 2.03, 6.67], [2.18, 4.77, 6.59], [0.11, 0.19, 7.81], [3.35, 5.87, 7.94], [5.16, 6.95, 8.56], [3.2, 9.72, 9.25], [4.7, 0.66, 8.99], [3.8, 3.95, 9.14], [0.17, 9.96, 9.33], [1.47, 1.48, 9.25], [0.13, 4.13, 9.08], [1.93, 6.86, 9.37], [3.4, 2.0, 10.53], [6.63, 7.85, 10.37], [4.77, 8.71, 11.57], [0.01, 0.04, 11.85], [5.23, 2.65, 11.82], [6.44, 5.83, 11.69], [3.11, 0.06, 11.85], [1.87, 3.23, 11.9], [3.34, 5.93, 11.9], [1.48, 8.76, 12.09], [0.0, 3.94, 13.2], [3.35, 9.75, 13.2], [5.22, 10.73, 14.3], [3.36, 1.95, 14.5], [4.82, 4.65, 14.5], [3.58, 7.79, 14.54], [0.23, 2.01, 14.59], [1.48, 5.15, 14.63], [0.01, 7.85, 14.64], [1.87, 10.68, 14.83], [3.35, 5.86, 15.93], [0.0, 0.06, 15.93], [4.82, 1.04, 17.04], [6.69, 3.87, 17.23], [5.22, 6.57, 17.24], [6.47, 9.71, 17.28], [3.12, 3.94, 17.32], [1.87, 7.08, 17.37], [3.34, 9.78, 17.37], [1.48, 1.0, 17.56], [0.0, 7.79, 18.67], [3.35, 1.98, 18.67], [5.22, 2.97, 19.77], [3.36, 5.8, 19.96], [4.82, 8.5, 19.97], [3.58, 0.03, 20.01], [0.23, 5.87, 20.06], [1.48, 9.01, 20.1], [0.01, 0.09, 20.11], [1.87, 2.92, 20.3], [3.35, 9.72, 21.4], [0.0, 3.91, 21.4], [4.82, 4.9, 22.51], [6.69, 7.73, 22.7], [5.22, 10.43, 22.7], [6.47, 1.95, 22.75], [3.12, 7.79, 22.79], [1.87, 10.93, 22.83], [3.34, 2.02, 22.84], [1.48, 4.85, 23.03], [0.0, 0.03, 24.14], [3.35, 5.84, 24.14], [5.22, 6.82, 25.24], [3.41, 9.66, 25.27], [4.81, 0.7, 25.51], [3.56, 3.9, 25.54], [0.34, 9.74, 25.61], [1.45, 1.26, 25.54], [6.69, 3.92, 25.54], [1.95, 6.92, 25.84], [3.26, 1.94, 26.91], [6.67, 7.71, 26.79], [4.92, 8.88, 27.84], [6.54, 0.01, 27.93], [5.16, 2.58, 28.25], [6.56, 5.78, 28.08], [2.77, 11.47, 28.3], [1.71, 3.12, 28.25], [3.41, 5.78, 28.17], [2.32, 8.12, 29.91], [6.54, 4.03, 29.58], [3.66, 9.75, 29.5], [5.13, 10.99, 30.52], [3.35, 1.98, 30.54], [4.66, 4.75, 30.66], [1.03, 3.7, 31.38], [0.06, 3.28, 54.93], [5.08, 10.82, 53.8], [0.07, 1.11, 53.0], [5.09, 4.01, 51.49], [0.06, 2.18, 50.56], [5.08, 0.36, 49.59], [0.06, 3.25, 48.15], [5.08, 10.9, 47.19], [0.06, 1.12, 46.24], [5.09, 4.03, 44.79], [0.06, 2.19, 43.84], [5.08, 0.36, 42.87], [0.06, 3.25, 41.43], [5.08, 10.9, 40.47], [0.06, 1.12, 39.52], [5.09, 4.03, 38.07], [0.06, 2.2, 37.1], [5.09, 0.38, 36.19], [0.05, 3.3, 34.71], [5.11, 10.96, 33.86], [0.09, 1.04, 32.75], [0.06, 9.08, 54.93], [5.08, 5.01, 53.8], [0.07, 6.91, 53.0], [5.09, 9.82, 51.49], [0.06, 7.99, 50.56], [5.08, 6.17, 49.59], [0.06, 9.06, 48.15], [5.08, 5.09, 47.19], [0.06, 6.93, 46.24], [5.09, 9.84, 44.79], [0.06, 8.0, 43.84], [5.08, 6.17, 42.87], [0.06, 9.06, 41.43], [5.08, 5.09, 40.47], [0.06, 6.93, 39.52], [5.09, 9.84, 38.07], [0.05, 8.02, 37.11], [5.09, 6.2, 36.18], [0.05, 9.08, 34.71], [5.24, 5.23, 33.82], [0.09, 7.0, 32.55], [3.41, 3.28, 54.93], [1.73, 10.82, 53.8], [3.42, 1.11, 53.0], [1.74, 4.01, 51.49], [3.41, 2.18, 50.56], [1.73, 0.36, 49.59], [3.41, 3.25, 48.15], [1.73, 10.9, 47.19], [3.41, 1.12, 46.24], [1.74, 4.03, 44.79], [3.41, 2.19, 43.84], [1.73, 0.36, 42.87], [3.41, 3.25, 41.43], [1.73, 10.9, 40.47], [3.41, 1.12, 39.52], [1.74, 4.03, 38.07], [3.41, 2.23, 37.08], [1.73, 0.38, 36.19], [3.42, 3.49, 34.73], [1.72, 10.93, 33.88], [3.4, 1.17, 32.99], [3.41, 9.08, 54.93], [1.73, 5.01, 53.8], [3.42, 6.91, 53.0], [1.74, 9.82, 51.49], [3.41, 7.99, 50.56], [1.73, 6.17, 49.59], [3.41, 9.06, 48.15], [1.73, 5.09, 47.19], [3.41, 6.93, 46.24], [1.74, 9.84, 44.79], [3.41, 8.0, 43.84], [1.73, 6.17, 42.87], [3.41, 9.06, 41.43], [1.73, 5.09, 40.47], [3.41, 6.93, 39.52], [1.74, 9.84, 38.07], [3.42, 8.02, 37.11], [1.73, 6.2, 36.21], [3.42, 9.1, 34.73], [1.58, 5.23, 33.87], [3.38, 6.92, 32.79]], "largest_force_eV_per_A": 0.062}, "notes_on_the_results": {"warnings": ["Ca₃AsN's bare levels, and so the dipole, are those of its partly filled plane, and may be far from a real surface's. So may the line-up, where the crystals hardly bond.", "In r²SCAN's narrower gaps the two crystals' bands overlap, so charge that passes between them may make the offsets too small.", "The joined cell has rearranged, moving an atom of Ca in Ca₃AsN by 2.0 Å, and another search could end elsewhere.", "The crystals have begun to react or mix, and the values include that. These atoms have lost at least half of their shortest bonds to their own crystal, and are bonded to the other: 1 Ca of Ca₃AsN (from N to Sb)."]}, "run_times": ["structure search with the learned potential PET-MAD and D3 (174 atoms): 357 s on 16 vCPUs (AMD EPYC).", "r²SCAN+rVV10 potentials and edges of a bulk crystal in our DFT code, 2 runs (6 to 20 atoms): 5 to 7 s each on 16 vCPUs (AMD EPYC).", "HSE06 band edges of a bulk crystal in our DFT code (20 atoms): 8 s on 60 vCPUs (AMD EPYC).", "HSE06 band edges of a bulk crystal in our DFT code (6 atoms): 38 s on 16 vCPUs (Intel Xeon).", "r²SCAN+rVV10 relaxation of a slab in our DFT code, 7 runs (84 to 174 atoms): 188 to 3,848 s each on 16 vCPUs (AMD EPYC).", "r²SCAN+rVV10 single point of a slab in our DFT code, 5 runs (84 to 174 atoms): 75 to 627 s each on 16 vCPUs (AMD EPYC)."]}